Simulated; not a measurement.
{"formula": "Au3Al2", "space_group": "Pnma", "property": "Bader charges", "method": {"name": "r²SCAN, with Bader's analysis of the density", "program": "our DFT code", "known_error": "In our tests on over 100 crystals, our DFT code's and VASP's mean charges of an element differed by 0.01 e in the median, and by about 0.3 e at most, in perchlorates, where our DFT code's match a calculation with all the electrons."}, "notes": ["Sites are numbered by element in the order of the structure's list, and are given only where an element's atoms differ by 0.05 e or more.", "A Bader charge is not an oxidation state: in a salt it's usually smaller, and in an alloy it also counts how the atoms share the space.", "Our own script averages the atoms' charges, and gives any maximum of the density on a bond between two like atoms of a non-metal or metalloid to those atoms.", "Electrons between the atoms, as in an electride, count as an atom's unless the density has a maximum there.", "The values leave out spin–orbit coupling."], "caution": "The crystal's structure or ground state is in some doubt; see the notes after the results.", "structure": {"cell": {"a": 12.099, "b": 3.662, "c": 7.98}, "sites": [["Au", "4c", 0.0229, 0.25, 0.1265], ["Au", "4c", 0.1566, 0.25, 0.4424], ["Au", "4c", 0.1713, 0.25, 0.8182], ["Al", "4c", 0.2365, 0.25, 0.1296], ["Al", "4c", 0.4883, 0.25, 0.8535]], "relaxed_in": "r²SCAN", "starting_structure": "a guess, made by putting other elements into another crystal's structure, and relaxing or resizing it with learned potentials"}, "values": {"mean_charges_e": {"Au": -1.3, "Al": 1.96}, "charges_of_unlike_sites_e": {"Au1": -0.98, "Au2": -1.75, "Au3": -1.18}, "mean_basin_volumes_Å3": {"Au": 24.9, "Al": 6.8}}, "ground_state": {"method": "r²SCAN", "program": "our DFT code", "energy_above_hull_meV_per_atom": 7, "magnetic_order": "none"}, "notes_on_the_results": {"notes": ["The remaining notes are on the crystal's structure and ground state.", "Learned potentials relaxed some other structures of this formula and put them higher, and DFT didn't calculate them, so one may still be lower."]}, "run_times": {"this_property": ["Our DFT code, r²SCAN single point with Bader charges (20 atoms, 240 k-points): 18 s on 16 vCPUs (AMD EPYC)."]}}